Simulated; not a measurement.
{"formula": "SrZr2F10", "space_group": "C2/c", "property": "Bader charges", "method": {"name": "r²SCAN, with Bader's analysis of the density", "program": "our DFT code", "known_error": "In our tests on over 100 crystals, our DFT code's and VASP's mean charges of an element differed by 0.01 e in the median, and by about 0.3 e at most, in perchlorates, where our DFT code's match a calculation with all the electrons."}, "notes": ["A Bader charge is not an oxidation state: in a salt it's usually smaller, and in an alloy it also counts how the atoms share the space.", "Our own script averages the atoms' charges, and gives any maximum of the density on a bond between two like atoms of a non-metal or metalloid to those atoms.", "The remaining notes are on the crystal's structure and ground state.", "The gap of a halide in r²SCAN is typically 25 to 35% too narrow, by our tests."], "structure": {"cell": {"a": 5.801, "b": 15.696, "c": 8.803, "beta": 106.2}, "sites": [["Sr", "4e", 0, 0.0732, 0.25], ["Zr", "8f", 0.1866, 0.3487, 0.0855], ["F", "4e", 0, 0.3127, 0.25], ["F", "4e", 0, 0.8031, 0.25], ["F", "8f", 0.1325, 0.3634, 0.5693], ["F", "8f", 0.134, 0.2116, 0.0699], ["F", "8f", 0.1906, 0.0595, 0.0293], ["F", "8f", 0.2441, 0.4454, 0.2367]], "relaxed_in": "r²SCAN", "starting_structure": "a guess, made by putting other elements into another crystal's structure, and relaxing or resizing it with learned potentials"}, "values": {"mean_charges_e": {"Sr": 1.78, "Zr": 2.89, "F": -0.76}, "mean_basin_volumes_Å3": {"Sr": 17.4, "Zr": 9.7, "F": 15.5}}, "ground_state": {"method": "r²SCAN", "program": "our DFT code", "energy_above_hull_meV_per_atom": 26, "magnetic_order": "none"}, "run_times": {"this_property": ["Our DFT code, r²SCAN single point with Bader charges (26 atoms, 120 k-points): 15 s on 16 vCPUs (AMD EPYC)."]}}